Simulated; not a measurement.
{"formula": "Fr3HI2", "space_group": "P-3m1", "property": "effective masses", "method": {"name": "r²SCAN+rVV10 without spin–orbit coupling or phonons, as the bare bands' conductivity masses, averaged over each edge's carriers at 300 K", "program": "The DFT code and BoltzTraP2 26.3.1"}, "notes": ["A carrier's mass is the harmonic mean over directions.", "The distance to the next band is the least at one k-point, among the states within 0.1 eV of the edge.", "Spin–orbit coupling on its heavy atoms can change the masses markedly.", "Values are capped at 50 mₑ. A heavier mass is only rough, and the interpolation's noise can make it far too light.", "The remaining notes are on the crystal's structure and ground state.", "Nearly all the compounds of Fr from which the hull is built are copies of like elements' compounds, so a missing competing phase is likelier than usual.", "The gap in r²SCAN+rVV10 is typically 20 to 30% too narrow, by our tests."], "caution": "Some of these results are doubtful; see the notes after them.", "structure": {"cell": {"a": 5.152, "c": 13.04}, "sites": [["Fr", "1a", 0, 0, 0], ["Fr", "2d", "1/3", "2/3", 0.3781], ["H", "1b", 0, 0, 0.5], ["I", "2d", "1/3", "2/3", 0.8106]], "relaxed_in": "r²SCAN+rVV10", "starting_structure": "a guess, made by putting other elements into another crystal's structure, with its cell estimated from like compounds, by learned potentials and a fit to DFT's volumes"}, "values": {"electron_mass_mₑ": 0.47, "electron_masses_by_direction_mₑ": {"in the ab plane": 0.46, "along c": 0.49}, "electron_density_of_states_mass_mₑ": 0.45, "effective_density_of_conduction_states_at_300_K_per_cm3": 7.6e+18, "conduction_bottom_at": "A", "distance_to_the_next_conduction_band_eV": 0.78, "hole_mass_mₑ": 11, "hole_masses_by_direction_mₑ": {"in the ab plane": 7.5, "along c": "over 50"}, "hole_density_of_states_mass_mₑ": 14, "effective_density_of_valence_states_at_300_K_per_cm3": 1.2e+21, "valence_top_at": "H", "distance_to_the_next_valence_band_eV": 1.21}, "ground_state": {"method": "r²SCAN+rVV10", "program": "dft", "energy_above_hull_meV_per_atom": 64, "magnetic_order": "none"}, "notes_on_the_results": {"notes": ["Holes, whose edge lies at H: 7.55 mₑ in the ab plane and 340 along c, with a harmonic mean of 11.2. Their density-of-states mass, with all bands and valleys, is 13.5 mₑ. At the edge's own wavevector, the next band lies 1.52 eV lower. Among the states within 0.1 eV of the edge, that vertical distance falls to about 1.21 eV."], "on_the_method": {"known_error": "We have no test on bands as narrow as its holes', whose masses depend strongly on the functional, and whose real carriers often hop as small polarons, while in our tests the electrons' masses of 12 semiconductors were 8% off HSE06's."}}, "run_times": {"this_property": ["r²SCAN+rVV10 single point with band energies, 2 runs (6 atoms, 36 k-points): 36 s (bands at 31 k-points) and 56 s (bands at 78 k-points) on 4 vCPUs (Intel Xeon).", "r²SCAN+rVV10 single point with band energies, 3 runs (6 atoms, 36 k-points): from 17 s (bands at 150 k-points) to 40 s (bands at 320 k-points) on 16 vCPUs (Intel Xeon), summing to 77 s.", "BoltzTraP2, band interpolation and Boltzmann transport (6 atoms, 2 bands, 219 irreducible k-points): 3 s on 4 vCPUs (AMD EPYC).", "Together these used 27 vCPU-minutes."]}}